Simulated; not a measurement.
{"title": "W dissolved in NbB₂", "series": ["Guests in NbB₂, between the sites", "Guests in NbB₂, on the Nb site", "W in conducting borides, oxides and phosphides, between the sites", "W in conducting borides, oxides and phosphides, on a metal's site"], "method": "Plane-wave PAW DFT in our DFT code, in a neutral periodic cell of the ideal crystal, of fixed size, at 0 K, with no zero-point energy or spin–orbit coupling. The learned potential PET-OMat-S 1.0 proposed starting structures, and gives none of the values. r²SCAN relaxed them with quicker settings: a 2×2×2 k-mesh, a smearing of 0.2 eV, coarser grids, larger cores for a host's late metals, and plane waves that fade out around 390 eV. r²SCAN's energies are single points at those structures, on a 6×6×5 mesh (interpolated from a coarser one) with that cutoff at 390 eV and a search for lower electronic and magnetic states, and are extrapolated from a smearing of 0.1 eV to none. PBEsol, RPBE and optB86b-vdW gave single points on the coarse mesh, with spin only where r²SCAN has moments and with those structures stretched to each one's own lattice, and take r²SCAN's correction for the mesh.", "definitions": "A solution energy is that of putting one guest atom in the crystal, and is positive where that costs energy. The guest comes from body-centred cubic W. A removed host atom joins its own pure element (body-centred cubic Nb; α-rhombohedral B), so energies for different sites aren't for one equilibrium. A relaxation volume is by how much the defect would swell the crystal at a fixed shape (which the bulk modulus also assumes), from the cell's pressure. The strain energy is roughly what that swelling would take off the solution energy, and hasn't been taken off.", "known_errors": "These solution energies haven't been checked against measurements. In tests, a final mesh 1.6 times as dense moved 9 solution energies by 0.03 eV on average (0.9% of their size, and 0.06 eV at most). Cells of twice the size moved 15 solution energies by 0.05 eV on average (1.4% of their size, and 0.19 eV at most). VASP in our DFT code's place moved 9 solution energies by 0.01 eV on average (0.3% of their size, and 0.03 eV at most).", "host": {"name": "NbB₂", "structure": "AlB₂ type", "space_group": "P6/mmm (191)", "r²SCAN lattice constants, Å": [3.102, 3.102, 3.324], "r²SCAN bulk modulus, GPa": 297, "supercell": "192 sites, at least 12.41 Å from their images", "formation energy, eV per atom": {"r²SCAN": -0.75, "PBEsol": -0.79, "RPBE": -0.71, "optB86b-vdW": -0.74}, "r²SCAN mean Bader charges, e": {"Nb": 1.42, "B": -0.71}}, "sites": {"on the Nb site": {"solution energy, eV": {"against pure Nb": {"r²SCAN": 2.09, "PBEsol": 1.93, "RPBE": 1.93, "optB86b-vdW": 1.95}}, "agreement": "r²SCAN, PBEsol, RPBE and optB86b-vdW put it from 1.93 to 2.09 eV, a spread of 8% of r²SCAN's value.", "in r²SCAN": {"guest's nearest atoms' distances, Å": {"B": [2.43, 2.43, 2.43, 2.43, 2.43, 2.43, 2.44, 2.44, 2.44, 2.44, 2.44, 2.44], "Nb": [3.1, 3.1, 3.1, 3.1, 3.1, 3.1]}, "guest's Bader charge, e": 1.08, "guest's Bader volume, Å³": 12.7, "guest's moment, μB": 0.0, "relaxation volume, Å³": -1.7, "those distances in the perfect crystal, Å": {"B": [2.44, 2.44, 2.44, 2.44, 2.44, 2.44, 2.44, 2.44, 2.44, 2.44, 2.44, 2.44], "Nb": [3.1, 3.1, 3.1, 3.1, 3.1, 3.1]}, "guest's distance from the site, Å": 0.01, "largest move of a host atom, Å": 0.01, "strain energy of the fixed cell, eV": 0.0, "atoms around the guest (x y z from it, Å)": "B 0.00 1.78 1.65; B 0.00 -1.78 1.65; B -1.54 -0.89 1.65; B -1.54 0.89 1.65; B 1.54 -0.89 1.65; B 1.54 0.89 1.65; B 0.00 1.78 -1.66; B 0.00 -1.78 -1.66; B -1.54 0.89 -1.66; B -1.54 -0.89 -1.66; B 1.54 0.89 -1.66; B 1.54 -0.89 -1.66; Nb -1.55 -2.68 -0.01; Nb 3.10 0.00 -0.01; Nb -1.55 2.68 -0.01; Nb -3.10 0.00 -0.01; Nb 1.55 2.68 -0.01; Nb 1.55 -2.68 -0.01; Nb 0.00 0.00 3.32; Nb 0.00 0.00 -3.34"}}, "added, as an interstitial": {"solution energy, eV": {"r²SCAN": 10.42, "PBEsol": 10.65, "RPBE": 10.07, "optB86b-vdW": 10.22}, "agreement": "r²SCAN, PBEsol, RPBE and optB86b-vdW put it from 10.07 to 10.65 eV, a spread of 6% of r²SCAN's value.", "in r²SCAN": {"form": "The guest is on a site of B, 0.05 Å from its centre. Empty or shared site: B (1.7 Å from the guest). An atom of B (2.1 Å from the guest) lies off the sites, 1.56 Å from an atom of B. An atom of B (2.1 Å from the guest) lies off the sites, 1.56 Å from an atom of B.", "guest's nearest atoms' distances, Å": {"B": [2.03, 2.03, 2.06, 2.06]}, "guest's moment, μB": 0.0, "relaxation volume, Å³": 27.9, "atoms around the guest (x y z from it, Å)": "B 1.72 1.08 0.00; B -1.72 1.08 0.00; B 0.00 -1.90 0.78; B 0.00 -1.90 -0.78; Nb 0.00 1.92 1.82; Nb 0.00 1.92 -1.82; Nb 1.64 -0.86 1.92; Nb 1.64 -0.86 -1.92; Nb -1.64 -0.86 1.92; Nb -1.64 -0.86 -1.92; B 1.45 -2.62 0.00; B -1.45 -2.62 0.00; B 3.12 0.06 0.00; B -3.12 0.06 0.00; B 1.58 2.79 0.00; B -1.58 2.79 0.00; B 0.00 0.06 3.40; B 0.00 0.06 -3.40; B 3.04 -1.72 0.00; B -3.04 -1.72 0.00", "strain energy of the fixed cell, eV": 0.41}}}, "notes_on_the_results": {"doubts": ["In r²SCAN this ideal crystal would gain by forming vacancies at any chemical potentials, so a real one probably differs from it, and nothing is given for an equilibrium."]}, "run_times": ["r²SCAN relaxation of the perfect supercell, in our DFT code (192 atoms): 84 s on 16 vCPUs (AMD EPYC).", "r²SCAN single points at the full cutoff, on the fine mesh with a search for lower electronic states, and on the coarse mesh, in our DFT code, 2 runs (192 atoms): 528 to 821 s each on 16 vCPUs (AMD EPYC).", "single points in PBEsol, RPBE, optB86b-vdW, in our DFT code, 2 runs (192 atoms): 158 to 173 s each on 8 vCPUs (AMD EPYC).", "relaxations of a reference crystal or molecule in each functional, in our DFT code, 8 runs (1 to 36 atoms): 4 to 49 s each on 8 vCPUs (AMD EPYC).", "a search for single sites' forms with the learned potential PET-OMat-S 1.0, which only proposes structures (192 atoms): 71 s on 4 vCPUs (AMD EPYC).", "r²SCAN relaxations of one site, in our DFT code (192 atoms): 173 s on 8 vCPUs (AMD EPYC).", "a search for forms and paths with the learned potential PET-OMat-S 1.0, which only proposes structures (193 atoms): 6,941 s on 8 vCPUs (AMD EPYC).", "a stretch of the search for the lowest path, which is many r²SCAN relaxations and elastic bands, in our DFT code, 10 runs (193 atoms): 2,702 to 6,104 s each on 16 vCPUs (AMD EPYC, Intel Xeon).", "a stretch of the search for the lowest path, which is many r²SCAN relaxations and elastic bands, in our DFT code (193 atoms): 168 s on one H100.", "r²SCAN single points at the full cutoff, on the fine mesh with a search for lower electronic states, and on the coarse mesh, in our DFT code, 9 runs (193 atoms): 33 to 46 s each on one H100.", "single points in PBEsol, RPBE, optB86b-vdW, in our DFT code (193 atoms): 69 s on one H100.", "single points in HSE06, in our DFT code (193 atoms): 63 s on one H100."]}